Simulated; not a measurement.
{"formula": "Ba3CaIrO6", "space_group": "R-3c", "property": "phonon spectrum", "method": {"name": "harmonic phonons by finite displacements in r²SCAN", "program": "The DFT code for the forces and phonopy 4.13 for the interpolation, with our own scripts for the force constants and sums", "known_error": "In our tests of r²SCAN on magnetic insulators, mostly with a U, the highest optical frequency at Γ, without any longitudinal shift, was typically 1% from the measured one and at worst 35% (17 crystals), and the entropy, which lacks the spins' part, up to 22% too low (4)."}, "notes": ["The force constants are from frozen waves at 6 distinct wavevectors, on a superlattice that is at least 14 Å across.", "The k-mesh stands for a supercell 42 Å across, and not the 48 or more that we aim at in a metal, to keep within our limits on one calculation's memory and time.", "Its magnetic state has less symmetry than its space group, as has any distortion that comes with it, which can split modes, and where it makes two kinds of one named point, the softer is listed.", "The sums over the modes are given whether or not the crystal survives to each temperature, and leave out anharmonicity, thermal expansion and the spins' part.", "An instability between the calculated wavevectors could be missed, as could a weak one to a uniform strain.", "The Debye temperature is that of a Debye spectrum with the same mean frequency, and can lie far from the usual one, which rests on the sound waves.", "The dispersion's lines are in the reciprocal axes of the conventional cell, and run from Γ up to the wave that doubles the primitive cell. A point with * is interpolated, which is least sure for the lowest branches, and can make a real mode imaginary. The moments make some equivalent directions unlike. Each line is only one of those, and its indices don't say which. Without the LO–TO splitting, its longitudinal modes may be too low at ζ = 0, and any interpolated point is less sure.", "Wavevectors q are in the reciprocal axes of the conventional cell.", "The values leave out spin–orbit coupling.", "The remaining notes are on the crystal's structure and ground state.", "The magnetic orders were compared without spin–orbit coupling, which is strong on Ir, and can change which is lowest.", "r²SCAN can choose the wrong magnetic order, or give one to a crystal that really has none."], "caution": "Some of these results are doubtful; see the notes after them.", "structure": {"cell": {"a": 10.253, "c": 11.741}, "sites": [["Ba", "18e", 0.3623, 0, 0.25], ["Ca", "6a", 0, 0, 0.25], ["Ir", "6b", 0, 0, 0], ["O", "36f", 0.0183, 0.168, 0.3939]], "relaxed_in": "r²SCAN", "starting_structure": "a guess, made by putting other elements into another crystal's structure, and relaxing or resizing it with learned potentials"}, "values": {"has_imaginary_modes": false, "highest_frequency_cm-1": 584, "optical_frequencies_at_gamma_cm-1": [85, 86, 88, 88, 89, 89, 91, 105, 106, 107, 110, 112, 115, 124, 127, 128, 128, 129, 145, 147, 154, 184, 186, 186, 199, 216, 221, 235, 243, 246, 251, 273, 280, 283, 293, 311, 311, 320, 329, 332, 336, 344, 355, 355, 358, 366, 383, 387, 390, 418, 441, 441, 449, 454, 464, 479, 483, 486, 490, 491, 493, 516, 584], "frequencies_at_zone_boundary_cm-1": {"q = (1/2, 0, 1/2)": [56, 58, 62, 64, 88, 88, 90, 91, 98, 98, 100, 102, 106, 107, 109, 109, 122, 122, 127, 129, 142, 145, 147, 147, 186, 188, 195, 196, 200, 201, 257, 260, 262, 262, 263, 270, 274, 281, 316, 319, 324, 327, 329, 337, 343, 343, 363, 372, 374, 375, 379, 388, 433, 439, 443, 446, 454, 454, 476, 478, 486, 486, 499, 509, 551, 556], "q = (0, 1/2, 1)": [67, 72, 73, 75, 78, 79, 81, 88, 90, 97, 101, 103, 104, 109, 113, 118, 119, 125, 131, 134, 135, 137, 150, 156, 176, 181, 188, 196, 209, 221, 224, 238, 244, 263, 277, 284, 286, 295, 303, 311, 323, 339, 341, 342, 344, 348, 350, 356, 374, 380, 386, 396, 419, 434, 438, 442, 450, 463, 475, 486, 494, 499, 505, 507, 534, 558], "q = (0, 0, 3/2)": [81, 81, 81, 81, 83, 83, 94, 94, 97, 97, 100, 100, 102, 102, 112, 112, 124, 124, 132, 132, 136, 136, 143, 143, 174, 174, 195, 195, 201, 201, 246, 246, 256, 256, 269, 269, 278, 278, 320, 320, 327, 327, 340, 340, 350, 350, 355, 355, 374, 374, 378, 378, 433, 433, 445, 445, 471, 471, 487, 487, 490, 490, 519, 519, 530, 530]}, "dispersion_cm-1": {"(ζ, 0, 0)": {"ζ = 0": [0, 0, 0, 85, 86, 88, 88, 89, 89, 91, 105, 106, 107, 110, 111, 115, 124, 127, 128, 128, 129, 145, 147, 154, 184, 186, 186, 199, 216, 221, 235, 243, 247, 251, 273, 280, 283, 293, 311, 311, 320, 329, 332, 336, 344, 355, 355, 358, 366, 383, 387, 390, 418, 441, 441, 449, 454, 464, 479, 483, 486, 490, 491, 493, 516, 584], "ζ = 3/4*": [66, 69, 71, 73, 82, 86, 89, 91, 94, 96, 99, 103, 109, 111, 116, 117, 119, 122, 123, 134, 137, 144, 149, 160, 172, 186, 188, 191, 213, 220, 230, 235, 238, 266, 268, 279, 284, 292, 311, 316, 322, 331, 338, 342, 344, 346, 360, 361, 374, 374, 382, 396, 422, 437, 444, 449, 465, 465, 474, 475, 483, 490, 506, 520, 534, 555], "ζ = 3/2": [67, 72, 73, 75, 78, 79, 81, 88, 90, 97, 101, 103, 104, 109, 113, 118, 119, 125, 131, 134, 135, 137, 150, 156, 176, 181, 188, 196, 209, 221, 224, 238, 244, 263, 277, 284, 286, 295, 303, 311, 323, 339, 341, 342, 344, 348, 350, 356, 374, 380, 386, 396, 419, 434, 438, 442, 450, 463, 475, 486, 494, 499, 505, 507, 534, 558]}, "(ζ, ζ, 0)": {"ζ = 0": [0, 0, 0, 85, 86, 88, 88, 89, 89, 91, 105, 106, 107, 110, 111, 115, 124, 127, 128, 128, 129, 145, 147, 154, 184, 186, 186, 199, 216, 221, 235, 243, 247, 251, 273, 280, 283, 293, 311, 311, 320, 329, 332, 336, 344, 355, 355, 358, 366, 383, 387, 390, 418, 441, 441, 449, 454, 464, 479, 483, 486, 490, 491, 493, 516, 584], "ζ = 1/3*": [53, 54, 76, 80, 80, 84, 86, 91, 92, 97, 99, 102, 105, 105, 112, 115, 120, 125, 128, 135, 137, 148, 150, 156, 179, 181, 188, 193, 214, 220, 231, 237, 242, 265, 269, 278, 282, 296, 312, 316, 325, 328, 334, 340, 342, 345, 359, 361, 371, 379, 381, 396, 422, 439, 448, 451, 459, 461, 468, 473, 480, 488, 512, 517, 527, 567], "ζ = 1/2": [69, 72, 74, 78, 78, 80, 81, 84, 90, 96, 100, 104, 105, 109, 115, 120, 124, 126, 133, 134, 134, 137, 150, 158, 174, 180, 189, 196, 213, 221, 227, 238, 241, 266, 274, 275, 283, 299, 309, 318, 328, 330, 334, 340, 341, 342, 360, 363, 374, 375, 379, 398, 423, 437, 449, 454, 455, 465, 466, 477, 481, 484, 520, 525, 529, 557]}, "(0, 0, ζ)": {"ζ = 0": [0, 0, 0, 85, 86, 88, 88, 89, 89, 91, 105, 106, 107, 110, 111, 115, 124, 127, 128, 128, 129, 145, 147, 154, 184, 186, 186, 199, 216, 221, 235, 243, 247, 251, 273, 280, 283, 293, 311, 311, 320, 329, 332, 336, 344, 355, 355, 358, 366, 383, 387, 390, 418, 441, 441, 449, 454, 464, 479, 483, 486, 490, 491, 493, 516, 584], "ζ = 3/4*": [52, 53, 80, 81, 81, 88, 90, 91, 92, 94, 95, 101, 109, 112, 113, 115, 123, 123, 131, 134, 141, 143, 145, 150, 174, 190, 193, 195, 202, 206, 241, 246, 249, 261, 272, 279, 283, 288, 312, 316, 320, 329, 334, 342, 344, 347, 361, 370, 372, 379, 386, 390, 425, 434, 441, 445, 454, 471, 475, 476, 482, 490, 495, 535, 536, 552], "ζ = 3/2": [81, 81, 81, 81, 83, 83, 94, 94, 97, 97, 100, 100, 102, 102, 112, 112, 124, 124, 132, 132, 136, 136, 143, 143, 174, 174, 195, 195, 201, 201, 246, 246, 256, 256, 269, 269, 278, 278, 320, 320, 327, 327, 340, 340, 350, 350, 355, 355, 374, 374, 378, 378, 433, 433, 445, 445, 471, 471, 487, 487, 490, 490, 519, 519, 530, 530]}}, "density_of_states": {"bin_width_cm-1": 40, "percent_of_modes": [0, 5, 19, 12, 6, 4, 9, 5, 11, 7, 3, 9, 6, 3, 1]}, "mean_frequency_cm-1": 264, "mean_frequency_by_element_cm-1": {"Ba": 106, "Ca": 244, "Ir": 178, "O": 360}, "debye_temperature_of_the_mean_frequency_K": 506, "widest_gap_cm-1": 20, "branch_groups": [{"branches": 24, "range_cm-1": [0, 161], "kinetic_energy_percent": {"Ba": 73, "Ir": 19}}, {"branches": 28, "range_cm-1": [169, 398], "kinetic_energy_percent": {"O": 76, "Ca": 19}}, {"branches": 14, "range_cm-1": [418, 584], "kinetic_energy_percent": {"O": 94}}], "zero_point_energy_meV_per_atom": 49.0, "vibrational_free_energy_meV_per_atom": {"50 K": 49, "100 K": 46, "200 K": 33, "298 K": 10, "600 K": -98, "1000 K": -298}, "vibrational_entropy_J_per_K_mol_atoms": {"50 K": 2.3, "100 K": 7.7, "200 K": 17.8, "298 K": 25.7, "600 K": 41.7, "1000 K": 54.1}, "isochoric_heat_capacity_J_per_K_mol_atoms": {"50 K": 4.9, "100 K": 10.9, "200 K": 18.2, "298 K": 21.3, "600 K": 23.9, "1000 K": 24.6}, "isochoric_specific_heat_at_298_K_J_per_g_K": 0.316, "mean_on_site_force_constant_N_per_m": {"Ba": 102, "Ca": 156, "Ir": 537, "O": 134}, "rms_displacement_along_one_axis_at_298_K_Å": {"Ba": 0.081, "Ca": 0.076, "Ir": 0.06, "O": 0.087}, "rms_displacement_along_one_axis_at_0_K_Å": {"Ba": 0.036, "Ca": 0.045, "Ir": 0.027, "O": 0.059}, "rms_displacement_by_axis_at_298_K_Å": {"Ba": {"c": 0.081, "perpendicular to c": 0.082}, "Ca": {"c": 0.07, "perpendicular to c": 0.079}, "Ir": {"c": 0.057, "perpendicular to c": 0.061}, "O": {"c": 0.082, "perpendicular to c": 0.09}}}, "ground_state": {"method": "r²SCAN", "program": "dft", "energy_above_hull_meV_per_atom": 0, "magnetic_order": "ferromagnetic", "kind_of_order_is_decided_in_this_method": false}, "notes_on_the_results": {"notes": ["With so small a gap the electrons are smeared by 0.15 eV, as a metal's are, which can put some of them across it.", "The band gap in r²SCAN is too small for Born charges, so the LO–TO splitting is left out near Γ, and the top of each band of modes may be too low. So may the highest frequency, and any gap between the bands may be too wide or not be real.", "The zone's boundary is listed only where a wave doubles the cell. The softest mode there has 65% of its kinetic energy on Ba, 20% on Ir and 11% on O, and moves the atoms mostly perpendicular to c. Ba moves furthest.", "The forces are those of its calculated ferromagnetic order at 0 K.", "The remaining notes are on the crystal's structure and ground state.", "The magnetic order is undecided, since the lowest states are too close to rank with confidence.", "A distortion to a lower symmetry strains the crystal by up to 0.7% and shifts atoms by up to 0.04 Å, which is averaged out in the structure that is given.", "Without a U, the gap in r²SCAN of a compound with moments on an open d shell can be several times too narrow."]}, "run_times": {"this_property": ["r²SCAN single point, 161 runs (spin-polarised): from 46 s (22 atoms, 192 k-points) to 8.9 min (44 atoms, 96 k-points) on 16 vCPUs, summing to 12 h.", "phonopy, phonon spectrum and thermal properties from given force constants (22 atoms): 2 s on 4 vCPUs (AMD EPYC).", "phonopy, phonon density of states from given force constants (22 atoms): 2 s on 4 vCPUs (AMD EPYC).", "phonopy, phonon dispersion from given force constants (22 atoms): 1 s on 4 vCPUs (AMD EPYC).", "Together these used 195 vCPU-hours."]}}